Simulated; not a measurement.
{"series": "Defects on a site of Be in wurtzite BeO, at the charge +1", "what_changes": "the guest", "about": "These values are gathered from the members' own records, and the series may have further members that aren't given here. A pair of members is compared in the methods that have both. The methods disagree on it if two put it in opposite orders, each by more than any stated margin, and it's otherwise too close to tell if one is within that margin. Signs are counted likewise. A percentage is null where the mean size is within the margin. Agreement between methods doesn't show that they're right.", "quantities": [{"quantity": "the relaxation volume with the Fermi level tied to the conduction band's edge, in Å³", "methods_and_checks": ["Plane-wave PAW DFT, from supercells' stresses, with each method on its own lattice. Against measurements, and as a share of their mean size, HSE06 missed the volumes of 12 dopants in Si, Ge, GaAs and diamond by 20% on average, the pressure shifts of 16 levels in Si, Ge, GaAs and InP by 19%, and the traceless dipoles of 6 defects in Si and diamond by 26%, with every clear sign right. Most of those levels' shifts are largely the band's own. No other host was checked, and so no oxide or nitride."], "members": [{"member": "B on a site of Be", "HSE06": 5.7, "DD-r²SCAN": 5.8, "r²SCAN": 5.6}, {"member": "Li on a site of Be", "HSE06": 14.6, "DD-r²SCAN": 15.2, "HSEsol": 14.1}], "agreement": {"margin": 0.7, "all methods": {"on_each_member's_sign": {"agree": 2, "disagree": 0}, "on_each_pair's_order": {"agree": 1, "disagree": 0}}, "DD-r²SCAN against HSE06": {"on_each_member's_sign": {"agree": 2, "disagree": 0}, "on_each_pair's_order": {"agree": 1, "disagree": 0}, "mean_difference": 0.35, "mean_absolute_difference_as_percent_of_the_mean_size": 3.4, "mean_absolute_difference_in_changes_between_members_as_percent_of_their_mean_size": 5.6}}}]}